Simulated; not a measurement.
{"material": "Fe(110) on Si-ended CoSi(111) (FeSi structure)", "family": "metal films on silicides and a germanide", "design": {"metal": "Fe(110)", "substrate": "CoSi(111):Si"}, "method": "The DFT code. r²SCAN+rVV10 with PAW at 450 eV, with spin where the film is Fe, Co, Ni or Cr. A film of four planes (six for Ga, Sb and Bi) is strained to share a cell with the ceramic's slab, usually of up to 140 atoms. PET-MAD picks the best of 16 placings, and DFT relaxes the ceramic's upper half and the film's two nearest planes, with the rest of the film rigid. Each material's crystal and surface energy were calculated once beforehand, and aren't among a design's timed runs.", "check_against_measurements": {"summary": "No measurement of wetting was found for these crystals, so the values are unchecked. On insulating oxides and halides, the same method's changes were 0.73 J/m² off, against 0.84 for predicting none.", "properties": {}}, "no_result": "The electrons did not reach self-consistency.", "run_times": ["search of a film's placings with PET-MAD (108 atoms): 112 s on 16 vCPUs (AMD EPYC).", "a step, with no result: 4,717 s on 60 vCPUs (AMD EPYC).", "r²SCAN+rVV10 relaxation of a slab, 2 runs (44 to 64 atoms): 95 to 537 s each on 16 vCPUs (Intel Xeon)."]}